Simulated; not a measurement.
{"reaction": "SiCl(CH3)3 + HBr → SiBrCl(CH3)2 + CH4", "what": "Protolysis in the gas: the Br of HBr takes the place of CH3 on Si, and that leaves with its H.", "about": "One reaction of two uncharged molecules in the gas. The first is a precursor for atomic layer or chemical vapour deposition, a fragment of one or the product of its earlier exchanges, and the other a co-reactant, etchant, by-product or radical that it may meet. Such reactions run where doses overlap, and are only analogues of those on a surface. The reaction was listed by rule, so the same pair may react faster in another way, and its molecules may never have been made. Each is taken as a monomer, though some, such as BH3 and many of Al's, dimerise. Formulas show which atoms are joined, and no multiple bonds.", "method": {"program": "PySCF 2.15.1, in Gaussian basis sets with density fitting. Elements beyond Kr have scalar-relativistic core potentials, and lighter ones no relativity.", "search": "The learned potential OrbMol-v2 searched each molecule's shapes, conformers and spins. It sought the path from random guesses with the bonds half made, and by drawing the free molecules together, and followed each saddle down on both sides. Isomers of one complex are taken to interconvert freely.", "structures": "The lowest few forms of each molecule and the lowest path's saddles were relaxed in ωB97X-D3(BJ), in def2-TZVP with def2-SVP on C and H. So were that path's intermediates, and the reactants' complex and the deepest one where the potential binds them by over 34 kJ/mol, in one whole spin. That functional also gave the harmonic vibrations (by finite differences), the dipoles, the Mayer bond orders and the Hirshfeld charges, whose free atoms are spherical, spin-restricted Hartree–Fock ones.", "energies": "Single points on those structures in def2-TZVPD, with no counterpoise correction. ωB97M-V is the main method, and each molecule has the spin that is lowest in it. Open shells are unrestricted, and so is a singlet saddle, pair's complex or molecule with a partly filled d shell, where ωB97X-D3(BJ) finds that lower. Those states were tested for stability only in that functional, from which the others start. The d⁰ molecules of Cr, Ru and Os were tested too, unless a doubt says otherwise, but are taken as open shells only where all four functionals prefer that by 8 kJ/mol or more, since exact exchange favours it. Other singlet molecules are restricted and untested. r²SCAN has no exact exchange, and usually puts barriers too low. Spin–orbit coupling is left out, but for the levels of free O, OH and halogen atoms, which are from separate first-order PBE0 runs in our DFT code.", "CCSD(T)": "On restricted Hartree–Fock orbitals with a frozen core, in def2-TZVPP, plus MP2's change on going to def2-QZVPP. It isn't extrapolated to a complete basis. Transition metals' outer s and p shells, and the d shells of Ga to Br and In to I, are correlated in these valence bases with no counterpoise correction, which overbinds their saddles and complexes (by up to 26 kJ/mol, or 39%, in a few tests in MP2).", "thermal_terms": "Ideal gases at 1 bar, of rigid rotors with unscaled harmonic vibrations, each in one conformer. The entropy of modes under about 100 cm⁻¹ is damped by Grimme's formula. All the methods share these terms.", "rates": "Transition-state theory from the free reactants over each saddle, with Eckart's tunnelling. That is in series with their meeting, as hard spheres 5 Å across, and with the products' parting, by detailed balance with such a meeting (or for a single product, with its falling apart at kT/h). They're forward rates, in the limit of high pressure, with any complex in a steady state. An error of 10 kJ/mol changes one eightfold at 300 °C. The shared entropies' error can be tenfold too, and isn't in the spread."}, "known_errors": ["Against measurements on small molecules, ωB97M-V missed three of our five marks. Its reaction enthalpies are off by 7 kJ/mol on average (8%) in 27 cases with no transition metal, which passed, and by 20 (24%) in 14 with one, which missed. Its 16 rates of abstraction are off threefold on average, which passed. Its 12 other rates are off twentyfold, and their changes between like cases by 106%, which missed. The worst are its only two of transition metals: Ti(NMe2)4 with NH3 is ten million times too slow, for no known reason, and Fe(CO)4 with H2, which changes spin, 20,000 times too fast. Its 20 activation energies are off by 7 kJ/mol (42%), which missed. In that order CCSD(T), which lacks that Ti case, is off by 6%, 16%, elevenfold, eightfold and 21%. Four more cases have no calculated rate. Nearly all the rates are of silanes and germanes, and none is of Mo, W, Ru, Rh or Ir, nor of an exchange between centres, a silylation, an addition to an oxo or a transfer of O.", "In 47 random cases with a rate, most of them small, a separate search from other random starts gave one over ten times higher in 1 (2%), by 300,000 times, and over ten times lower in 2.", "DFT refines only the potential's lowest saddle for a stage, unless that fails. "], "molecules": {"SiCl(CH3)3": {"spin": "singlet", "reacting_bonds": ["Si–C 1.86 Å, order 1.15"], "charges_e": ["Si +0.39"], "dipole_D": 2.32, "symmetry_number": 3}, "HBr": {"spin": "singlet", "reacting_bonds": ["H–Br 1.42 Å, order 0.99"], "dipole_D": 0.95, "symmetry_number": 1}, "SiBrCl(CH3)2": {"spin": "singlet", "reacting_bonds": ["Si–Br 2.22 Å, order 1.13"], "charges_e": ["Si +0.36"], "dipole_D": 2.53, "symmetry_number": 1}, "CH4": {"spin": "singlet", "reacting_bonds": ["H–C 1.10 Å, order 1.00"], "dipole_D": 0.0, "symmetry_number": 12}}, "reaction_enthalpy_at_298_K_kJ_mol": {"ωB97M-V": -93.8, "PW6B95-D3(BJ)": -98.6, "PBE0-D3(BJ)": -95.3, "r²SCAN-D4": -97.2, "CCSD(T)": -94.2, "range": "4.8 kJ/mol, 5% of their mean size", "signs": "agree"}, "of_which_zero_point_kJ_mol": 8.4, "reaction_entropy_at_298_K_J_mol_K": 2.0, "ωB97M-V_reaction_free_energy_at_1_bar_kJ_mol": {"100 °C": -94.5, "200 °C": -94.4, "300 °C": -94.1, "400 °C": -93.7}, "paths": [{"whole_spin": "singlet", "tries": 128, "path": "The lowest found. A lower one may exist.", "stages": [{"saddle_between": "the reactants' complex and the products' complex, by descents on the potential, whose saddle is like this one", "imaginary_mode_cm-1": "322i", "enthalpy_over_the_free_reactants_at_298_K_kJ_mol": {"ωB97M-V": 142.3, "PW6B95-D3(BJ)": 135.5, "PBE0-D3(BJ)": 127.5, "r²SCAN-D4": 127.8, "CCSD(T)": 153.1, "range": "25.6 kJ/mol, 19% of their mean size", "signs": "agree"}, "of_which_zero_point_kJ_mol": 8.1, "entropy_at_298_K_J_mol_K": -145.3, "parting": ["Si–C 2.14 Å, order 0.61", "H–Br 1.94 Å, order 0.33"], "forming": ["Si–Br 2.86 Å, order 0.37", "H–C 1.23 Å, order 0.52"], "other_bonds_between_the_two": ["Si–H 1.83 Å, order 0.17"], "charge_on_the_first_reactants_atoms_e": 0.29, "structure_Å": "C 0.00 0.00 0.00; H -1.01 -0.29 0.33; H 0.07 1.10 -0.02; H 0.14 -0.41 -1.01; Si 1.27 -0.70 1.14; C 2.89 -1.48 0.68; H 2.85 -1.79 -0.37; H 3.71 -0.77 0.84; H 3.06 -2.38 1.28; C 0.41 -1.58 2.90; H -0.13 -2.49 3.21; H 1.35 -1.53 3.46; H -0.24 -0.72 3.09; Cl 1.86 0.97 2.28; Br 0.23 -3.19 0.18; H 0.38 -2.15 1.81"}]}], "rates": {"°C": [100, 200, 300, 400], "log10_rate_constant_cm3_per_molecule_and_s": {"ωB97M-V": [-33.9, -29.6, -26.7, -24.7], "PW6B95-D3(BJ)": [-33.0, -28.8, -26.1, -24.2], "PBE0-D3(BJ)": [-31.9, -28.0, -25.4, -23.6], "r²SCAN-D4": [-31.9, -28.0, -25.4, -23.6], "CCSD(T)": [-35.4, -30.8, -27.7, -25.6], "range": [3.5, 2.8, 2.3, 2.0]}, "ωB97M-V_log10_chance_per_collision": [-24.4, -20.1, -17.3, -15.4], "ωB97M-V_limited_at_300_°C_by": "a saddle", "ωB97M-V_tunnelling_factor_at_the_highest_saddle": [1.1, 1.0, 1.0, 1.0]}, "run_times": ["search over shapes, conformers and spins, with the learned potential OrbMol-v2, 4 runs (2 to 14 atoms): 9 to 29 s each on 4 vCPUs (AMD EPYC, Intel Xeon).", "ωB97X-D3(BJ) relaxations and vibrations, and single points in four functionals, in PySCF, 2 runs (11 to 14 atoms): 209 to 279 s each on 8 vCPUs (AMD EPYC, Intel Xeon).", "ωB97X-D3(BJ) relaxations and vibrations, and single points in four functionals, in PySCF, 2 runs (2 to 5 atoms): 10 to 15 s each on 4 vCPUs (AMD EPYC).", "search for a reaction's path, with the learned potential OrbMol-v2, 2 runs (16 atoms): 329 to 401 s each on 16 vCPUs (AMD EPYC).", "ωB97X-D3(BJ) saddle search and vibrations, and single points in four functionals, in PySCF (16 atoms): 845 s on 8 vCPUs (AMD EPYC).", "CCSD(T) in a triple-zeta basis, and MP2 in that and a quadruple-zeta one, in PySCF, 3 runs (11 to 16 atoms): 504 to 4,275 s each on 16 vCPUs (AMD EPYC).", "CCSD(T) in a triple-zeta basis, and MP2 in that and a quadruple-zeta one, in PySCF, 2 runs (2 to 5 atoms): 6 to 7 s each on 4 vCPUs (AMD EPYC)."]}